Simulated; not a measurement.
{"material": "amorphous Si₇₆Ta₁₇Y₇ oxide", "family": "silicate, aluminate and oxynitride glasses", "design": {"Al": 0, "Mg": 0, "Sr": 0, "La": 0, "Y": 7, "Sc": 0, "Ta": 17, "Ti": 0, "nitrogen": 0}, "nominal_atomic_percent": {"Si": 24.92, "Ta": 5.57, "Y": 2.29, "O": 67.21}, "method": "One small cell of this glass, which a learned potential quenched from the melt. r²SCAN in the DFT code relaxed the atoms without spin, in a cell whose volume the potential had set, and HSE06 was run on the result. A gap lies between a cell's highest filled and lowest empty levels at Γ, so tail and defect states count. The formation energy is from the elements' crystals and O₂ and N₂ molecules, with no correction. The quench is many orders of magnitude faster than any real melt's, and the glass has no hydrogen or pores, so a deposited film may be denser or lighter. This composition may crystallise or unmix when it is really melted.", "check_against_measurements": "None of these values has been checked against measurements.", "atoms_in_the_cell": {"O": 53, "Si": 20, "Ta": 4, "Y": 2}, "shows_crystalline_order": false, "formation_energy_ev_per_atom": -2.971, "r2scan_gap_ev": 4.684, "hse06_gap_ev": 5.86, "relaxation": {"converged": true, "steps": 9, "energy_change_ev": -0.17, "largest_force_left_ev_per_angstrom": 0.055}, "structure_from_the_learned_potential": {"cubic_cell_side_angstrom": 10.701, "positions_angstrom": {"O": [[3.622, 9.982, 7.896], [7.783, 2.667, 1.466], [9.31, 1.086, 6.273], [6.999, 1.794, 5.099], [10.351, 4.444, 7.742], [4.982, 0.505, 3.75], [1.074, 10.002, 8.671], [5.565, 9.158, 5.862], [8.048, 3.219, 7.202], [4.087, 5.451, 0.428], [9.867, 1.458, 2.777], [4.508, 5.259, 8.591], [8.617, 3.802, 3.683], [3.355, 7.431, 2.512], [7.83, 10.25, 0.186], [6.255, 9.831, 8.938], [3.036, 2.94, 0.69], [4.072, 9.964, 1.602], [7.025, 0.785, 7.483], [0.484, 7.958, 5.692], [6.177, 3.972, 10.428], [2.658, 6.619, 7.031], [0.798, 2.034, 7.757], [1.746, 0.884, 2.026], [7.914, 6.475, 3.769], [2.838, 4.73, 2.591], [8.059, 5.646, 8.36], [10.237, 3.737, 1.678], [5.293, 1.757, 1.02], [4.742, 1.193, 6.262], [1.481, 5.142, 0.467], [2.959, 8.498, 9.969], [2.061, 6.173, 4.528], [6.59, 4.721, 5.217], [9.665, 5.366, 10.424], [7.109, 1.674, 9.799], [8.952, 5.315, 5.836], [2.614, 8.716, 5.057], [4.827, 3.07, 4.28], [4.054, 4.526, 6.239], [2.966, 0.471, 10.087], [0.855, 10.526, 6.077], [10.351, 10.121, 1.13], [9.083, 0.051, 8.735], [0.514, 9.898, 3.589], [2.191, 4.236, 8.129], [8.579, 8.532, 2.154], [6.121, 6.631, 10.046], [7.696, 6.219, 1.25], [9.071, 8.104, 10.313], [4.628, 5.818, 4.075], [6.044, 7.982, 2.438], [0.368, 3.217, 9.915]], "Si": [[5.378, 1.625, 4.804], [1.971, 7.251, 5.704], [0.264, 0.292, 2.376], [7.522, 7.32, 2.449], [0.071, 4.367, 0.314], [6.582, 2.492, 0.372], [5.266, 5.229, 9.997], [2.858, 4.483, 1.013], [9.087, 2.872, 2.423], [2.616, 9.835, 9.179], [3.327, 5.173, 7.503], [0.781, 3.516, 8.378], [3.189, 6.087, 3.36], [8.984, 9.307, 0.771], [5.026, 4.517, 4.965], [8.821, 4.656, 7.296], [7.522, 0.16, 9.341], [8.027, 5.058, 4.542], [1.033, 9.377, 5.005], [7.867, 1.767, 6.476]], "Ta": [[3.475, 1.007, 1.087], [8.182, 6.464, 10.117], [5.345, 10.326, 7.227], [10.611, 0.421, 7.613]], "Y": [[4.621, 9.12, 3.751], [4.45, 7.965, 0.649]]}}, "structure_relaxed_by_dft": {"cubic_cell_side_angstrom": 10.701, "positions_angstrom": {"O": [[3.587, 9.973, 7.882], [7.785, 2.678, 1.456], [9.313, 1.17, 6.33], [6.981, 1.77, 5.067], [10.325, 4.367, 7.715], [4.89, 0.574, 3.704], [1.077, 10.053, 8.749], [5.545, 9.228, 5.838], [7.965, 3.263, 7.137], [4.11, 5.443, 0.483], [9.857, 1.461, 2.765], [4.456, 5.295, 8.643], [8.617, 3.819, 3.658], [3.337, 7.43, 2.548], [7.795, 10.266, 0.177], [6.244, 9.844, 8.911], [3.064, 2.917, 0.765], [4.067, 9.922, 1.624], [7.015, 0.792, 7.465], [0.459, 7.92, 5.669], [6.162, 3.945, 10.424], [2.638, 6.626, 7.024], [0.825, 1.988, 7.791], [1.737, 0.835, 1.994], [7.952, 6.502, 3.773], [2.851, 4.708, 2.633], [8.106, 5.665, 8.341], [10.24, 3.745, 1.661], [5.337, 1.665, 0.938], [4.739, 1.229, 6.251], [1.52, 5.136, 0.494], [2.988, 8.504, 9.972], [2.045, 6.146, 4.535], [6.622, 4.74, 5.202], [9.737, 5.41, 10.409], [7.192, 1.701, 9.759], [8.996, 5.327, 5.816], [2.586, 8.712, 5.043], [4.83, 3.106, 4.282], [4.11, 4.532, 6.28], [3.035, 0.463, 10.122], [0.802, 10.465, 6.097], [10.318, 10.136, 1.112], [9.073, 10.69, 8.718], [0.483, 9.892, 3.587], [2.176, 4.228, 8.099], [8.563, 8.559, 2.149], [6.145, 6.592, 10.074], [7.768, 6.225, 1.261], [9.012, 8.114, 10.3], [4.624, 5.844, 4.11], [6.051, 7.951, 2.446], [0.398, 3.226, 9.923]], "Si": [[5.355, 1.647, 4.786], [1.954, 7.244, 5.689], [0.253, 0.287, 2.361], [7.538, 7.324, 2.449], [0.108, 4.376, 0.315], [6.608, 2.46, 0.344], [5.262, 5.217, 10.026], [2.886, 4.457, 1.054], [9.09, 2.879, 2.408], [2.621, 9.838, 9.192], [3.322, 5.189, 7.505], [0.776, 3.486, 8.375], [3.186, 6.077, 3.386], [8.947, 9.334, 0.77], [5.053, 4.543, 4.974], [8.802, 4.648, 7.27], [7.512, 0.158, 9.301], [8.057, 5.079, 4.531], [0.996, 9.345, 4.999], [7.831, 1.784, 6.459]], "Ta": [[3.515, 0.97, 1.124], [8.21, 6.447, 10.127], [5.308, 10.369, 7.222], [10.583, 0.402, 7.622]], "Y": [[4.632, 9.148, 3.752], [4.433, 7.932, 0.686]]}}, "run_times": ["a learned potential's quench at 7 K/ps in LAMMPS, 4 melts to a run, 4 runs (402 to 403 atoms): 3,101 to 4,775 s each on 4 vCPUs (AMD EPYC).", "a learned potential's quench of 6 small cells in LAMMPS (79 atoms): 196 s on 4 vCPUs (AMD EPYC).", "r²SCAN relaxation, 6 runs (79 to 80 atoms): 32 to 94 s each on 16 vCPUs (AMD EPYC, Intel Xeon).", "r²SCAN single point, 6 runs (79 to 80 atoms): 6 to 13 s each on 16 vCPUs (AMD EPYC, Intel Xeon).", "HSE06 single point, 6 runs (79 to 80 atoms): 12 to 25 s each on 16 vCPUs (AMD EPYC, Intel Xeon)."]}